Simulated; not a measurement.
{"material": "R-3m CuCrO₂(1-102) on P4/nmm PbBrF(001)", "family": "junctions of semiconductors and insulators", "design": {"substrate": "PbBrF", "film": "CuCrO2", "fit": 1}, "method": "One abrupt interface between two stoichiometric slabs in vacuum, at 0 K, with the film strained to the substrate. Indices are on the axes of each space group's standard setting. Each crystal was relaxed beforehand in r²SCAN+rVV10 in VASP. The learned potential PET-MAD ranked its faces and endings, and with D3 chose the arrangement, and but for magnetic metals and some other magnets set the film's thinning and inner displacements and each slab's far face, which DFT holds as they are. r²SCAN+rVV10 in our DFT code (PAW, 480 eV, dipole correction) relaxed up to 6 Å on each side of the interface, and the same atoms of each slab alone, for up to three pairs of endings. The values are those of the pair with the highest work of separation less the cost of its two cuts, which is the potential's less what the bare slabs gain in DFT. Band edges are those of the unstrained bulk crystals in HSE06, plus any spin–orbit shift, lined up by the atoms' potentials in each slab's middle, and followed to the interface along any field there. The spin–orbit shifts of PbBrF are HSE06's own, on that build. They're how far the whole zone's edges move, against the mean potential, when the coupling is turned on.", "check_against_measurements": {"summary": "The valence offsets were compared with published measurements on 103 pairs, whatever face was measured, and the conduction offsets on 40, many of them derived from measured gaps. They were 0.91 and 0.93 eV off (root mean square). Half of the valence offsets were within 0.38 eV, but 19 missed by over 1 eV, and the worst by 3.9 eV. Sorted afterwards, those with a face that is said to be made neutral by a partly filled plane, or with a warning of a field, did no better than predicting no change, and those with a gap of over 6 eV were about 1.2 eV off. The work and the dipole are unchecked. About a fifth of the library was added after this comparison: most of its magnets, ordered alloys and semimetals, every crystal of over 24 atoms, and those with Pr, Nd or a noble gas.", "properties": {"valence offset": {"bar": "missed, with a mean error in a change of 0.92 eV, against a bar of 0.35 and 1.76 for predicting no change", "least_change_taken_as_resolved": "0.95 eV"}, "conduction offset": {"bar": "missed, with a mean error in a change of 0.70 eV, against a bar of 0.35 and 1.42 for predicting no change", "least_change_taken_as_resolved": "0.95 eV"}}}, "warnings": ["HSE06 can miss a magnet's gap by over 1 eV. It makes those of iron(III)'s and chromium(III)'s oxides too wide, and those of manganese(II)'s compounds too narrow.", "Nothing tests how far the two crystals would react in time, or whether this interface could be grown. Other faces, endings or oxygen contents can give very different values."], "caution": "Some of these results are doubtful; see the notes after them.", "substrate": {"formula": "PbBrF", "space_group": "P4/nmm", "lattice_lengths_A": [4.174, 4.174, 7.55], "face": "(001)", "cells_in_the_ending": 1, "outer_planes_before_relaxing": "Br, Pb at 1.2 Å, F₂ at 2.6 Å", "on_the_relaxed_bare_face": "each element's outermost atom lies at a depth of 0.0 Å for Br, 1.3 Å for Pb and 2.7 Å for F", "hse06_gap_eV": 3.18, "r2scan_rvv10_gap_without_spin_orbit_coupling_eV": 2.93, "spin_orbit_coupling_included": true, "bare_ionisation_energy_eV": 7.6, "bare_electron_affinity_eV": 4.42}, "film": {"formula": "CuCrO2", "space_group": "R-3m", "lattice_lengths_A": [2.933, 2.933, 17.195], "face": "(1-102)", "cells_in_the_ending": 1, "outer_planes_before_relaxing": "O, CuCr at 0.5 Å, O at 1.0 Å, O at 2.4 Å", "on_the_relaxed_bare_face": "each element's outermost atom lies at a depth of 0.0 Å for O, 0.5 Å for Cr and 0.6 Å for Cu", "space_group_note": "The group is that without the spins. The cell was relaxed in a magnetic order of lower symmetry.", "note": "The lattice lengths are the unstrained crystal's, and the bare levels the strained film's.", "hse06_gap_eV": 3.25, "r2scan_rvv10_gap_without_spin_orbit_coupling_eV": 1.89, "spin_orbit_coupling_included": false, "bare_ionisation_energy_eV": 5.83, "bare_electron_affinity_eV": 2.58}, "fit": "2 cells of CuCrO₂(1-102) on 2 of PbBrF(001), with [1-10-1] along [110], in 34.8 Å² and 100 atoms; the film is strained by −0.6% and −1.0% in the plane and +0.9% along its normal", "values": {"valence_offset_eV": 2.16, "conduction_offset_eV": 2.23, "work_of_separation_J_per_m2": 0.41, "shortest_distance_across_A": 2.88, "interface_dipole_eV": 0.39, "alignment": "staggered (type II), with the lower conduction edge in PbBrF and the higher valence edge in CuCrO₂"}, "standard_errors": {}, "definitions": {"valence_offset_eV": "The film's valence edge less the substrate's.", "conduction_offset_eV": "The film's conduction edge less the substrate's.", "work_of_separation_J_per_m2": "The energy to part the interface into two relaxed slabs, with the film still strained.", "shortest_distance_across_A": "The shortest distance between an atom of the substrate and one of the film.", "interface_dipole_eV": "How far joining raises the film's levels against the substrate's, from where a common vacuum level puts them."}, "search": ["the learned potential PET-MAD, with D3's dispersion, relaxed 32 placings, and has a work of separation of 0.34 J/m² for this one", "PbBrF ends, before relaxing and in one cell of its face, in Br, Pb at 1.2 Å, F₂ at 2.6 Å", "CuCrO₂ ends, before relaxing and in one cell of its face, in O, CuCr at 0.5 Å, O at 1.0 Å, O at 2.4 Å", "the potential has no spin, and was given Ga in place of Cr"], "other_endings": [], "bonding": "shortest distance across 2.88 Å (Cr–Br, the film's atom first); contacts within 1.17 times their covalent radii and 0.7 Å of both atoms' shortest: Cr–Br 2.9 per nm² at 2.88 Å", "magnetism": ["bulk CuCrO₂ is antiferromagnetic, with 2.8 µB on Cr, which came lowest from 4 collinear starts in VASP's r²SCAN before it was relaxed, though another nearly ties with it; longer and non-collinear orders weren't tried, and the real crystal's may differ", "in our DFT code's spheres, which differ from VASP's, its magnetic atoms nearest the interface have 2.3 to 2.4 µB on Cr, against 2.3 µB on Cr at the bare face; inside the slab they have 2.4 µB on Cr", "CuCrO₂'s cells are counted as magnetic ones, and its slab's moments needn't cancel", "CuCrO₂'s edges leave out spin–orbit coupling", "with spins started as in the bulk, the joined cell has 0.0 µB, and its parts 0.0"], "moments_of_the_structures_atoms_bohr_magnetons": [0.0, 0.0, 0.0, 0.0, 0.0, 0.0, 0.0, 0.0, 0.0, 0.0, 0.0, 0.0, 0.0, 0.0, 0.0, 0.0, 0.0, -0.01, 0.0, 0.0, 0.0, 0.0, 0.0, 0.0, 0.0, 0.0, 0.0, 0.0, 0.0, 0.0, 0.0, 0.0, 0.0, 0.0, 0.0, 0.0, -0.01, 0.01, -2.31, -0.02, 0.01, 2.38, -0.01, 0.01, -0.01, 0.02, -2.37, -0.01, 0.01, 2.37, -0.02, 0.01, -0.01, 0.02, -2.37, -0.01, 0.01, 2.37, -0.02, 0.0, -0.0, 0.01, -2.38, -0.01, 0.01, 2.33, -0.02, 0.01, -0.01, 0.01, -2.31, -0.02, 0.01, 2.38, -0.01, 0.01, -0.01, 0.02, -2.37, -0.01, 0.01, 2.37, -0.02, 0.01, -0.01, 0.02, -2.37, -0.01, 0.01, 2.37, -0.02, 0.0, -0.0, 0.02, -2.38, -0.01, 0.01, 2.36, -0.02, 0.01], "structure": {"cell_A": [[4.174, 4.174, 0.0], [-4.174, 4.174, 0.0], [0.0, 0.0, 56.0]], "symbols": "Br Pb F F Pb Br Br Pb F F Pb Br Br Pb F F Pb Br Br Pb F F Pb Br Br Pb F F Pb Br Br Pb F F Pb Br O Cu Cr O O Cr Cu O O Cu Cr O O Cr Cu O O Cu Cr O O Cr Cu O O Cu Cr O O Cr Cu O O Cu Cr O O Cr Cu O O Cu Cr O O Cr Cu O O Cu Cr O O Cr Cu O O Cu Cr O O Cr Cu O", "substrate_atoms": 36, "positions_from_the_learned_potential_A": [[-2.08, 4.18, 7.36], [-0.0, 2.08, 8.64], [0.0, 0.0, 10.1], [-2.08, 6.26, 10.1], [-2.09, 4.18, 11.56], [0.0, 2.09, 12.77], [-2.09, 4.17, 15.03], [0.0, 2.09, 16.22], [0.0, 0.0, 17.67], [2.09, 2.09, 17.67], [-2.09, 4.17, 19.13], [0.0, 2.09, 20.32], [-2.09, 4.17, 22.58], [-0.01, 2.08, 23.72], [-0.0, 0.02, 25.22], [2.06, 2.09, 25.23], [-2.08, 4.19, 26.6], [0.1, 2.19, 28.03], [2.09, 4.18, 7.36], [-0.0, 6.26, 8.64], [0.0, 4.18, 10.1], [-2.08, 2.09, 10.1], [2.09, 4.18, 11.56], [0.0, 6.26, 12.77], [2.09, 4.17, 15.03], [0.0, 6.26, 16.22], [0.0, 4.17, 17.67], [-2.09, 2.09, 17.67], [2.09, 4.17, 19.13], [0.0, 6.26, 20.32], [2.09, 4.17, 22.58], [0.0, 6.27, 23.76], [0.01, 4.15, 25.23], [-2.06, 2.09, 25.22], [2.09, 4.18, 26.71], [-0.08, 6.17, 27.81], [-2.32, 3.95, 48.64], [-1.08, 5.19, 48.04], [-1.98, 2.21, 48.02], [0.21, 6.47, 47.62], [-1.77, 2.41, 46.11], [0.5, 6.77, 45.64], [-0.52, 3.65, 45.59], [0.72, 4.89, 45.09], [0.85, 7.14, 43.69], [-2.06, 4.18, 43.16], [1.07, 5.22, 43.16], [-0.8, 5.4, 42.64], [1.41, 5.61, 41.24], [-0.46, 5.78, 40.71], [-1.51, 2.65, 40.71], [-0.25, 3.87, 40.18], [-0.12, 6.16, 38.78], [-3.04, 3.21, 38.25], [0.09, 4.25, 38.25], [-1.78, 4.42, 37.73], [0.43, 4.63, 36.33], [-1.44, 4.8, 35.8], [1.69, 5.85, 35.8], [-1.23, 2.91, 35.26], [-1.09, 5.15, 33.88], [0.15, 6.39, 33.37], [-0.87, 3.28, 33.31], [-2.77, 3.46, 32.87], [-0.58, 3.59, 31.35], [-2.58, 3.66, 30.96], [0.71, 4.86, 30.94], [1.94, 6.09, 30.34], [-0.23, 1.87, 48.64], [1.01, 3.1, 48.04], [0.11, 0.12, 48.02], [2.29, 4.38, 47.62], [0.31, 0.32, 46.11], [2.59, 4.68, 45.64], [-2.61, 5.74, 45.59], [2.81, 2.81, 45.09], [2.94, 5.05, 43.69], [0.03, 2.09, 43.16], [-1.02, 7.31, 43.16], [1.28, 3.31, 42.64], [3.5, 3.52, 41.24], [1.63, 3.69, 40.71], [-3.59, 4.74, 40.71], [-2.33, 5.96, 40.18], [1.96, 4.07, 38.78], [-0.95, 1.12, 38.25], [-1.99, 6.34, 38.25], [0.31, 2.34, 37.73], [2.52, 2.54, 36.33], [0.65, 2.72, 35.8], [-0.39, 7.94, 35.8], [-3.32, 5.01, 35.26], [1.01, 3.07, 33.88], [2.25, 4.31, 33.34], [-2.96, 5.37, 33.31], [-0.68, 1.39, 32.83], [-2.65, 5.66, 31.34], [-0.44, 1.62, 30.88], [-1.38, 6.94, 30.94], [-0.14, 8.18, 30.34]], "relaxed_positions_A": [[-2.08, 4.18, 7.36], [-0.0, 2.08, 8.64], [0.0, 0.0, 10.1], [-2.08, 6.26, 10.1], [-2.09, 4.18, 11.56], [0.0, 2.09, 12.77], [-2.09, 4.17, 15.03], [0.0, 2.09, 16.22], [0.0, 0.0, 17.67], [2.09, 2.09, 17.67], [-2.09, 4.17, 19.13], [0.0, 2.09, 20.32], [-2.09, 4.17, 22.58], [-0.0, 2.09, 23.75], [-0.01, 0.03, 25.23], [2.05, 2.08, 25.24], [-2.08, 4.19, 26.63], [0.07, 2.16, 28.06], [2.09, 4.18, 7.36], [-0.0, 6.26, 8.64], [0.0, 4.18, 10.1], [-2.08, 2.09, 10.1], [2.09, 4.18, 11.56], [0.0, 6.26, 12.77], [2.09, 4.17, 15.03], [0.0, 6.26, 16.22], [0.0, 4.17, 17.67], [-2.09, 2.09, 17.67], [2.09, 4.17, 19.13], [0.0, 6.26, 20.32], [2.09, 4.17, 22.58], [0.0, 6.27, 23.81], [-0.0, 4.13, 25.24], [-2.06, 2.08, 25.23], [2.1, 4.19, 26.74], [-0.08, 6.18, 27.8], [-2.32, 3.95, 48.59], [-1.08, 5.18, 48.0], [-1.98, 2.2, 47.98], [0.2, 6.46, 47.58], [-1.77, 2.4, 46.06], [0.5, 6.76, 45.6], [-0.53, 3.64, 45.54], [0.72, 4.89, 45.04], [0.85, 7.13, 43.65], [-2.06, 4.17, 43.12], [1.07, 5.22, 43.12], [-0.8, 5.39, 42.59], [1.41, 5.6, 41.19], [-0.46, 5.77, 40.66], [-1.51, 2.64, 40.66], [-0.25, 3.86, 40.14], [-0.12, 6.15, 38.74], [-3.04, 3.2, 38.21], [0.09, 4.24, 38.21], [-1.78, 4.42, 37.68], [0.43, 4.62, 36.28], [-1.44, 4.8, 35.75], [1.69, 5.84, 35.75], [-1.24, 2.9, 35.22], [-1.08, 5.16, 33.84], [0.15, 6.39, 33.32], [-0.87, 3.27, 33.29], [-2.78, 3.46, 32.83], [-0.56, 3.6, 31.36], [-2.54, 3.7, 30.96], [0.71, 4.86, 30.96], [1.92, 6.08, 30.39], [-0.23, 1.86, 48.59], [1.01, 3.1, 48.0], [0.11, 0.11, 47.98], [2.29, 4.37, 47.58], [0.31, 0.31, 46.06], [2.59, 4.67, 45.6], [-2.61, 5.73, 45.54], [2.8, 2.8, 45.04], [2.94, 5.04, 43.65], [0.02, 2.09, 43.12], [-1.02, 7.3, 43.12], [1.28, 3.3, 42.59], [3.5, 3.51, 41.19], [1.62, 3.69, 40.66], [-3.59, 4.73, 40.66], [-2.33, 5.95, 40.14], [1.96, 4.07, 38.74], [-0.95, 1.11, 38.21], [-1.99, 6.33, 38.21], [0.31, 2.33, 37.68], [2.52, 2.54, 36.28], [0.65, 2.71, 35.75], [-0.4, 7.93, 35.75], [-3.33, 4.99, 35.22], [1.01, 3.08, 33.84], [2.24, 4.31, 33.29], [-2.96, 5.37, 33.29], [-0.69, 1.38, 32.77], [-2.64, 5.68, 31.36], [-0.41, 1.66, 30.86], [-1.38, 6.95, 30.96], [-0.16, 8.16, 30.39]], "largest_force_eV_per_A": 0.075}, "notes_on_the_results": {"warnings": ["The comparison with measurements had no search of the whole zone, and took every spin–orbit shift from r²SCAN, so it doesn't test how the edges of PbBrF are found here."]}, "run_times": ["structure search with the learned potential PET-MAD and D3 (100 atoms): 165 s on 16 vCPUs (Intel Xeon).", "r²SCAN+rVV10 potentials and edges of a bulk crystal in our DFT code, 2 runs (6 to 8 atoms): 6 to 12 s each on 16 vCPUs (AMD EPYC).", "HSE06 band edges of a bulk crystal in our DFT code, 2 runs (6 to 8 atoms): 7 to 13 s each on 16 vCPUs (AMD EPYC).", "r²SCAN+rVV10 relaxation of a slab in our DFT code, 3 runs (36 to 100 atoms): 50 to 858 s each on 16 vCPUs (Intel Xeon).", "r²SCAN+rVV10 single point of a slab in our DFT code, 3 runs (36 to 100 atoms): 31 to 305 s each on 16 vCPUs (AMD EPYC, Intel Xeon).", "HSE06 band edges of PbBrF, at listed points and over the zone, in our DFT code (6 atoms): 11 s on 16 vCPUs (AMD EPYC).", "HSE06 band edges of PbBrF over the zone, without and with spin–orbit coupling, each started from r²SCAN, in our DFT code (6 atoms): 114 s on 16 vCPUs (Intel Xeon).", "HSE06 band edges of CuCrO₂, at listed points and over the zone, in our DFT code (8 atoms): 20 s on 16 vCPUs (AMD EPYC)."]}